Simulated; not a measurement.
{"property": "segregation of a dopant, solute or vacancy to a planar fault", "host": "SiC", "host_structure": "zinc-blende", "fault": "extrinsic stacking fault on (1 1 1)", "guest": "Al on a site of C, at a charge of −1", "series": ["Guests on sites of C at the extrinsic stacking fault on (1 1 1) in zinc-blende SiC"], "definition": "A segregation energy is that of the cell with the guest at a site, less that with it at the reference, 11.6 Å from the fault's middle. A negative one means that the fault binds the guest. The cell has a uniform background of opposite charge, and no free carriers. The record is for this charge alone, which needn't be the stable one. The fault is polar: in r²SCAN an electron's potential energy steps by +0.253 eV across it, as the height rises towards the cation face. So a negative guest lies 0.253 eV higher anywhere above the fault, until free carriers screen the step. Its energies are shifted to count from the crystal on the other side, with the repeated cell's own field taken out. Every method takes r²SCAN's step, so they agree more than they otherwise would.", "method": "r²SCAN, with plane waves and PAW, in a fixed periodic cell of 240 sites, in which the faults lie 25 Å apart and the guest 10.7 Å from its images. The learned potential PET-MAD, which knows no charge, relaxed 24 starts, with the guest or its neighbours pushed off each site. r²SCAN relaxed every atom, from each ideal site, shaken and without symmetry. The plane waves faded out smoothly about a cutoff of 390 eV, with Gaussian smearing of 0.01 eV, and energies are taken to zero width. The k-mesh was 2×2×1, shifted off Γ. The DFT code's search for lower electronic states ran on each final structure, and included magnetic ones. HSE06 and PBEsol repeated the main sites as single points on r²SCAN's structures, at 390 and 390 eV. The structures were scaled by 1.000 for PBEsol, which brings the pure host to that functional's own volume. There is no spin–orbit coupling, and no vibration or temperature. Neighbours are listed out to 2.30 Å, or to 1.22 times the nearest one's distance if that is more.", "known_errors": "No segregation energy has been checked against a measurement. Wider or longer cells moved ten guests' energies by 0.003 eV (3%) on average, and at most by 0.019. A search with about three times the starts, and harder shakes, changed one of 32 cases drawn at random by over 0.01 eV: an interstitial H, by 0.08. None of those guests had a lone pair.", "segregation_energy_on_the_site_nearest_the_fault's_middle_eV": {"r2SCAN": 0.159, "HSE06": 0.175, "PBEsol": 0.168}, "agreement": "The methods agree on the sign. They span 0.016, or 10% of their mean size.", "lowest_site_near_the_fault": {"height_ang": -4.1, "segregation_energy_eV": {"r2SCAN": -0.006, "HSE06": -0.002, "PBEsol": 0.003}}, "sites": [{"height_ang": 0.94, "segregation_energy_eV": {"r2SCAN": 0.159, "HSE06": 0.175, "PBEsol": 0.168}, "r2SCAN": {"without_the_guest": {"stacking": "cubic", "neighbours_ang": "4 Si at 1.888", "bader_charge_e": -2.89}, "neighbours_ang": "4 Si at 2.177", "move_off_the_site_ang": 0.01, "bader_charge_e": 2.06, "gap_on_a_mesh_that_misses_the_band_edges_eV": 0.6}}, {"height_ang": -1.57, "segregation_energy_eV": {"r2SCAN": 0.137, "HSE06": 0.128, "PBEsol": 0.135}, "r2SCAN": {"without_the_guest": {"stacking": "hexagonal", "neighbours_ang": "3 Si at 1.885, 1 Si at 1.893", "bader_charge_e": -2.89}, "neighbours_ang": "3 Si at 2.176, 1 Si at 2.205", "move_off_the_site_ang": 0.01, "bader_charge_e": 2.05, "gap_on_a_mesh_that_misses_the_band_edges_eV": 0.63}}, {"height_ang": 3.47, "segregation_energy_eV": {"r2SCAN": 0.253}, "r2SCAN": {"without_the_guest": {"stacking": "hexagonal", "neighbours_ang": "3 Si at 1.885, 1 Si at 1.893", "bader_charge_e": -2.89}, "neighbours_ang": "3 Si at 2.176, 1 Si at 2.205", "move_off_the_site_ang": 0.02, "bader_charge_e": 2.05, "gap_on_a_mesh_that_misses_the_band_edges_eV": 0.55}}, {"height_ang": -4.1, "segregation_energy_eV": {"r2SCAN": -0.006, "HSE06": -0.002, "PBEsol": 0.003}, "r2SCAN": {"without_the_guest": {"stacking": "cubic", "neighbours_ang": "4 Si at 1.888", "bader_charge_e": -2.89}, "neighbours_ang": "4 Si at 2.180", "move_off_the_site_ang": 0.03, "bader_charge_e": 2.06, "gap_on_a_mesh_that_misses_the_band_edges_eV": 0.75}}, {"height_ang": 11.01, "segregation_energy_eV": {"r2SCAN": 0.257}, "r2SCAN": {"without_the_guest": {"stacking": "cubic", "neighbours_ang": "4 Si at 1.886", "bader_charge_e": -2.89}, "neighbours_ang": "3 Si at 2.180, 1 Si at 2.186", "move_off_the_site_ang": 0.0, "bader_charge_e": 2.06, "gap_on_a_mesh_that_misses_the_band_edges_eV": 0.78}}, {"height_ang": -11.64, "role": "the reference", "stands_at_eV": 0.0, "r2SCAN": {"without_the_guest": {"stacking": "cubic", "neighbours_ang": "4 Si at 1.886", "bader_charge_e": -2.89}, "neighbours_ang": "3 Si at 2.180, 1 Si at 2.186", "move_off_the_site_ang": 0.0, "bader_charge_e": 2.06, "gap_on_a_mesh_that_misses_the_band_edges_eV": 0.85}}], "clean_fault_r2SCAN": {"energy_mJ_per_m2": -1.5, "expansion_along_the_normal_ang": 0.015, "volume_for_each_site_ang3": 10.34}, "perfect_crystal_r2SCAN": {"space_group": "F-43m (216)", "unstrained_cell_to_which_the_indices_refer": {"a_ang": 4.356, "b_ang": 4.356, "c_ang": 4.356, "alpha": 90.0, "beta": 90.0, "gamma": 90.0}, "bulk_modulus_at_fixed_shape_and_sites_GPa": 227, "unstrained_gap_eV": 1.72}, "structures_r2SCAN": {"about": "The atoms are those nearest the guest, in Å from it, with z along the fault's normal.", "cell_ang": [[9.241, -5.336, 0.0], [0.0, 10.671, 0.0], [0.0, 0.0, 25.167]], "at_a_height_of_0.94_ang": ["Al 0.000 0.000 0.000", "Si 0.000 0.000 -2.175", "Si 1.773 1.024 0.744", "Si 0.000 -2.047 0.744", "Si -1.773 1.024 0.743", "Si 0.000 0.000 3.138", "C 1.591 -2.751 0.013", "C -1.587 2.753 0.013", "C 1.587 2.753 0.013", "C 3.178 -0.002 0.013", "C -1.591 -2.751 0.013", "C -3.178 -0.002 0.013", "C -1.593 -0.920 -2.593", "C 1.593 -0.920 -2.593", "C 0.000 1.839 -2.593", "C 1.592 0.919 2.627", "C 0.000 -1.838 2.627", "C -1.592 0.919 2.627"], "at_the_reference": ["Al 0.000 0.000 0.000", "Si -1.777 -1.026 0.738", "Si 1.777 -1.026 0.738", "Si 0.000 2.052 0.738", "Si 0.000 0.000 -2.186", "C 1.587 -2.752 0.003", "C -1.590 2.751 0.003", "C 1.590 2.751 0.003", "C 3.178 0.001 0.003", "C -1.588 -2.753 0.003", "C -3.178 0.001 0.003", "C 1.596 0.922 -2.603", "C 0.000 -1.843 -2.604", "C -1.597 0.921 -2.604", "C 1.590 -0.918 2.621", "C 0.000 1.836 2.621", "C -1.591 -0.919 2.621"]}, "run_times": ["r²SCAN relaxation of the perfect crystal, in the DFT code (2 atoms): 8 s on 8 vCPUs (AMD EPYC).", "r²SCAN relaxation of a fault, with single points of it and of the perfect crystal, in the DFT code, 2 runs (20 to 38 atoms): 52 to 78 s each on 16 vCPUs (AMD EPYC, Intel Xeon 6975P-C).", "a search of a guest's sites and forms on the learned potential PET-MAD (240 atoms): 212 s on 16 vCPUs (Intel Xeon).", "r²SCAN runs of the wide cell without a guest, in the DFT code, 2 runs (240 atoms): 21 to 117 s each on 16 vCPUs (AMD EPYC 9755).", "r²SCAN relaxation and single point of a guest at one site, in the DFT code, 6 runs (240 atoms): 157 to 551 s each on 16 vCPUs (AMD EPYC, Intel Xeon).", "HSE06 single points on r²SCAN's structures, in the DFT code (240 atoms): 1,583 s on 32 vCPUs (AMD EPYC 9755).", "PBEsol search for the perfect crystal's volume, in the DFT code (2 atoms): 3 s on 8 vCPUs (AMD EPYC).", "PBEsol single points on r²SCAN's structures, in the DFT code, 4 runs (240 atoms): 86 to 206 s each on 16 vCPUs (AMD EPYC, Intel Xeon)."]}